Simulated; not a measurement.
{"series": "Ordered monolayers: R–SH → RS* + ½ H₂; bare Ir(111); 3.93 molecules per nm²", "what_changes": "the tail", "about": "These values are gathered from the members' own records, and the series may have further members that aren't given here. A pair of members is compared in the methods that have both. The methods disagree on it if two put it in opposite orders, each by more than any stated margin, and it's otherwise too close to tell if one is within that margin. Signs are counted likewise. A percentage is null where the mean size is within the margin. Agreement between methods doesn't show that they're right.", "quantities": [{"quantity": "the energy of the equation, per molecule, in eV", "methods_and_checks": ["Plane-wave PAW DFT in VASP 6.6.1, at 0 K with no vibrations. rev-vdW-DF2 relaxed the structures, and r²SCAN+rVV10, optB88-vdW and BEEF-vdW are single points on those. These calculations missed our marks against measured monolayers, as their changes of work function are off by 69 to 87%, mostly too negative, and their energies are unchecked. A second, harder search of 55 random layers found a packing over 0.1 eV lower for 3 of them, by up to 0.3 eV (16%). It moved their changes of work function, which depend strongly on the packing, by about 0.14 eV (12%) on average, and by up to 1.6 eV."], "members": [{"member": "R = ethyl", "rev-vdW-DF2": -1.83, "r²SCAN+rVV10": -1.97, "optB88-vdW": -1.81, "BEEF-vdW": -1.4}, {"member": "R = butyl", "rev-vdW-DF2": -2.04, "r²SCAN+rVV10": -2.19, "optB88-vdW": -2.07, "BEEF-vdW": -1.56}, {"member": "R = pentafluorophenyl", "rev-vdW-DF2": -1.71, "r²SCAN+rVV10": -2.01, "optB88-vdW": -1.84, "BEEF-vdW": -1.29}, {"member": "R = phenyl", "rev-vdW-DF2": -1.94, "r²SCAN+rVV10": -2.12, "optB88-vdW": -1.97, "BEEF-vdW": -1.4}, {"member": "R = benzyl", "rev-vdW-DF2": -2.16, "r²SCAN+rVV10": -2.33, "optB88-vdW": -2.22, "BEEF-vdW": -1.65}, {"member": "R = octyl", "rev-vdW-DF2": -2.4, "r²SCAN+rVV10": -2.55, "optB88-vdW": -2.59, "BEEF-vdW": -1.87}, {"member": "R = 11-aminoundecyl", "rev-vdW-DF2": -2.75, "r²SCAN+rVV10": -2.92, "optB88-vdW": -3.06, "BEEF-vdW": -2.11}, {"member": "R = 11-hydroxyundecyl", "rev-vdW-DF2": -2.73, "r²SCAN+rVV10": -2.9, "optB88-vdW": -3.02, "BEEF-vdW": -2.14}, {"member": "R = undec-10-enyl", "rev-vdW-DF2": -2.61, "r²SCAN+rVV10": -2.78, "optB88-vdW": -2.88, "BEEF-vdW": -2.02}, {"member": "R = undecyl", "rev-vdW-DF2": -2.68, "r²SCAN+rVV10": -2.84, "optB88-vdW": -2.96, "BEEF-vdW": -2.05}, {"member": "R = 12,12,12-trifluorododecyl", "rev-vdW-DF2": -2.82, "r²SCAN+rVV10": -3.01, "optB88-vdW": -3.18, "BEEF-vdW": -2.22}, {"member": "R = biphenyl-4-yl", "rev-vdW-DF2": -2.27, "r²SCAN+rVV10": -2.48, "optB88-vdW": -2.43, "BEEF-vdW": -1.65}, {"member": "R = dodecyl", "rev-vdW-DF2": -2.73, "r²SCAN+rVV10": -2.89, "optB88-vdW": -3.03, "BEEF-vdW": -2.11}, {"member": "R = octadecyl", "rev-vdW-DF2": -3.26, "r²SCAN+rVV10": -3.43, "optB88-vdW": -3.79, "BEEF-vdW": -2.51}], "agreement": {"margin": 0.1, "all methods": {"on_each_member's_sign": {"agree": 14, "disagree": 0}, "on_each_pair's_order": {"agree": 72, "disagree": 0, "too_close_to_tell": 19}}, "r²SCAN+rVV10 against rev-vdW-DF2": {"on_each_member's_sign": {"agree": 14, "disagree": 0}, "on_each_pair's_order": {"agree": 78, "disagree": 0, "too_close_to_tell": 13}, "mean_difference": -0.178, "mean_absolute_difference_as_percent_of_the_mean_size": 7.3, "mean_absolute_difference_in_changes_between_members_as_percent_of_their_mean_size": 6.9}, "optB88-vdW against rev-vdW-DF2": {"on_each_member's_sign": {"agree": 14, "disagree": 0}, "on_each_pair's_order": {"agree": 79, "disagree": 0, "too_close_to_tell": 12}, "mean_difference": -0.209, "mean_absolute_difference_as_percent_of_the_mean_size": 8.7, "mean_absolute_difference_in_changes_between_members_as_percent_of_their_mean_size": 34.2}, "BEEF-vdW against rev-vdW-DF2": {"on_each_member's_sign": {"agree": 14, "disagree": 0}, "on_each_pair's_order": {"agree": 74, "disagree": 0, "too_close_to_tell": 17}, "mean_difference": 0.568, "mean_absolute_difference_as_percent_of_the_mean_size": 23.4, "mean_absolute_difference_in_changes_between_members_as_percent_of_their_mean_size": 19.7}}}, {"quantity": "the change of work function, in eV", "methods_and_checks": ["Plane-wave PAW DFT in VASP 6.6.1, at 0 K with no vibrations. rev-vdW-DF2 relaxed the structures, and r²SCAN+rVV10, optB88-vdW and BEEF-vdW are single points on those. These calculations missed our marks against measured monolayers, as their changes of work function are off by 69 to 87%, mostly too negative, and their energies are unchecked. A second, harder search of 55 random layers found a packing over 0.1 eV lower for 3 of them, by up to 0.3 eV (16%). It moved their changes of work function, which depend strongly on the packing, by about 0.14 eV (12%) on average, and by up to 1.6 eV."], "members": [{"member": "R = ethyl", "rev-vdW-DF2": -1.99, "r²SCAN+rVV10": -1.99, "optB88-vdW": -1.96, "BEEF-vdW": -1.82}, {"member": "R = butyl", "rev-vdW-DF2": -1.99, "r²SCAN+rVV10": -1.97, "optB88-vdW": -1.95, "BEEF-vdW": -1.83}, {"member": "R = pentafluorophenyl", "rev-vdW-DF2": -0.33, "r²SCAN+rVV10": -0.34, "optB88-vdW": -0.26, "BEEF-vdW": -0.13}, {"member": "R = phenyl", "rev-vdW-DF2": -1.88, "r²SCAN+rVV10": -1.87, "optB88-vdW": -1.84, "BEEF-vdW": -1.72}, {"member": "R = benzyl", "rev-vdW-DF2": -1.9, "r²SCAN+rVV10": -1.88, "optB88-vdW": -1.86, "BEEF-vdW": -1.74}, {"member": "R = octyl", "rev-vdW-DF2": -2.0, "r²SCAN+rVV10": -1.97, "optB88-vdW": -1.95, "BEEF-vdW": -1.84}, {"member": "R = 11-aminoundecyl", "rev-vdW-DF2": -2.93, "r²SCAN+rVV10": -2.94, "optB88-vdW": -2.88, "BEEF-vdW": -2.75}, {"member": "R = 11-hydroxyundecyl", "rev-vdW-DF2": -2.22, "r²SCAN+rVV10": -2.21, "optB88-vdW": -2.17, "BEEF-vdW": -2.05}, {"member": "R = undec-10-enyl", "rev-vdW-DF2": -1.7, "r²SCAN+rVV10": -1.67, "optB88-vdW": -1.65, "BEEF-vdW": -1.55}, {"member": "R = undecyl", "rev-vdW-DF2": -1.96, "r²SCAN+rVV10": -1.95, "optB88-vdW": -1.91, "BEEF-vdW": -1.8}, {"member": "R = 12,12,12-trifluorododecyl", "rev-vdW-DF2": -0.84, "r²SCAN+rVV10": -0.82, "optB88-vdW": -0.79, "BEEF-vdW": -0.68}, {"member": "R = biphenyl-4-yl", "rev-vdW-DF2": -1.98, "r²SCAN+rVV10": -1.97, "optB88-vdW": -1.94, "BEEF-vdW": -1.82}, {"member": "R = dodecyl", "rev-vdW-DF2": -1.98, "r²SCAN+rVV10": -1.96, "optB88-vdW": -1.94, "BEEF-vdW": -1.83}, {"member": "R = octadecyl", "rev-vdW-DF2": -2.0, "r²SCAN+rVV10": -1.98, "optB88-vdW": -1.95, "BEEF-vdW": -1.84}], "agreement": {"margin": 0.3, "all methods": {"on_each_member's_sign": {"agree": 13, "disagree": 0, "too_close_to_tell": 1}, "on_each_pair's_order": {"agree": 39, "disagree": 0, "too_close_to_tell": 52}}, "r²SCAN+rVV10 against rev-vdW-DF2": {"on_each_member's_sign": {"agree": 14, "disagree": 0}, "on_each_pair's_order": {"agree": 39, "disagree": 0, "too_close_to_tell": 52}, "mean_difference": 0.0129, "mean_absolute_difference_as_percent_of_the_mean_size": 0.9, "mean_absolute_difference_in_changes_between_members_as_percent_of_their_mean_size": 2.5}, "optB88-vdW against rev-vdW-DF2": {"on_each_member's_sign": {"agree": 13, "disagree": 0, "too_close_to_tell": 1}, "on_each_pair's_order": {"agree": 39, "disagree": 0, "too_close_to_tell": 52}, "mean_difference": 0.0464, "mean_absolute_difference_as_percent_of_the_mean_size": 2.5, "mean_absolute_difference_in_changes_between_members_as_percent_of_their_mean_size": 1.6}, "BEEF-vdW against rev-vdW-DF2": {"on_each_member's_sign": {"agree": 13, "disagree": 0, "too_close_to_tell": 1}, "on_each_pair's_order": {"agree": 39, "disagree": 0, "too_close_to_tell": 52}, "mean_difference": 0.164, "mean_absolute_difference_as_percent_of_the_mean_size": 8.9, "mean_absolute_difference_in_changes_between_members_as_percent_of_their_mean_size": 2.1}}}]}